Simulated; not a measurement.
{"material": "C2/m Sc₂Si₂O₇(010) on Fm-3m Mg₂Sn(111)", "family": "junctions of semiconductors and insulators", "design": {"substrate": "Mg2Sn", "film": "Sc2Si2O7", "fit": 1}, "method": "One abrupt interface between two stoichiometric slabs in vacuum, at 0 K, with the film strained to the substrate. Each crystal was relaxed beforehand in r²SCAN+rVV10 in VASP. The learned potential PET-MAD ranked its faces and endings, and with D3 chose the arrangement, and but for a ferromagnet set the film's thinning and inner displacements and each slab's far face, which DFT holds as they are. r²SCAN+rVV10 in our DFT code (PAW, 480 eV, dipole correction) relaxed up to 6 Å on each side of the interface, and the same atoms of each slab alone, for up to three pairs of endings. The values are those of the pair with the highest work of separation less what its two cuts cost in the potential. Band edges are those of the unstrained bulk crystals in HSE06, plus any spin–orbit shift from r²SCAN in VASP, lined up by the atoms' potentials in each slab's middle, and followed to the interface along any field there.", "check_against_measurements": {"summary": "The valence offsets were compared with published measurements on 103 pairs, whatever face was measured, and the conduction offsets on 40, many of them derived from measured gaps. They were 0.91 and 0.93 eV off (root mean square). Half of the valence offsets were within 0.38 eV, but 19 missed by over 1 eV, and the worst by 3.9 eV. Sorted afterwards, those with a face that is said to be made neutral by a partly filled plane, or with a warning of a field, did no better than predicting no change, and those with a gap of over 6 eV were about 1.2 eV off. The work and the dipole are unchecked. About a fifth of the library was added after this comparison: most of its magnets, ordered alloys and semimetals, every crystal of over 24 atoms, and those with Pr, Nd or a noble gas.", "properties": {"valence offset": {"bar": "missed, with a mean error in a change of 0.92 eV, against a bar of 0.35 and 1.76 for predicting no change", "least_change_taken_as_resolved": "0.95 eV"}, "conduction offset": {"bar": "missed, with a mean error in a change of 0.70 eV, against a bar of 0.35 and 1.42 for predicting no change", "least_change_taken_as_resolved": "0.95 eV"}}}, "known_limit": "Our DFT code often warns that a k-mesh, which is shifted off Γ, lacks the crystal's symmetry. For 107 bulk crystals with that warning, the HSE06 gaps were within 0.1 eV of VASP's. Its effect on the slabs is untested.", "warnings": ["Nothing tests whether the two crystals would react, or whether this interface could be grown. Other faces, endings or oxygen contents can give very different values."], "caution": "Some of these results are doubtful; see the notes after them.", "substrate": {"formula": "Mg2Sn", "space_group": "Fm-3m", "lattice_lengths_A": [6.737, 6.737, 6.737], "face": "(111)", "cells_in_the_ending": 1, "outer_planes_before_relaxing": "Mg, Sn at 1.0 Å, Mg at 1.9 Å", "hse06_gap_eV": 0.04, "spin_orbit_coupling_included": true, "bare_ionisation_energy_eV": 3.21, "bare_electron_affinity_eV": 3.17}, "film": {"formula": "Sc2Si2O7", "space_group": "C2/m", "lattice_lengths_A": [6.513, 8.496, 4.681], "face": "(010)", "cells_in_the_ending": 1, "outer_planes_before_relaxing": "ScO₂, Si₂O₃ at 1.6 Å, ScO₂ at 3.1 Å", "hse06_gap_eV": 6.39, "spin_orbit_coupling_included": false, "bare_ionisation_energy_eV": 7.36, "bare_electron_affinity_eV": 0.97}, "fit": "2 cells of Sc₂Si₂O₇(010) on 3 of Mg₂Sn(111), with [001] along [10-1], in 59.0 Å² and 164 atoms; the film is strained by +2.6% and −3.4% in the plane and −0.1% along its normal", "values": {"valence_offset_eV": -5.17, "conduction_offset_eV": 1.18, "work_of_separation_J_per_m2": 1.5, "shortest_distance_across_A": 1.96, "interface_dipole_eV": -1.02, "alignment": "straddling (type I), with the lower conduction edge in Mg₂Sn and the higher valence edge in Mg₂Sn"}, "standard_errors": {}, "definitions": {"valence_offset_eV": "The film's valence edge less the substrate's.", "conduction_offset_eV": "The film's conduction edge less the substrate's.", "work_of_separation_J_per_m2": "The energy to part the interface into two relaxed slabs, with the film still strained.", "shortest_distance_across_A": "The shortest distance between an atom of the substrate and one of the film.", "interface_dipole_eV": "How far joining raises the film's levels against the substrate's, from where a common vacuum level puts them."}, "search": ["the learned potential PET-MAD, with D3's dispersion, relaxed 32 placings, and has a work of separation of 1.59 J/m² for this one", "Mg₂Sn ends, before relaxing and in one cell of its face, in Mg, Sn at 1.0 Å, Mg at 1.9 Å", "Sc₂Si₂O₇ ends, before relaxing and in one cell of its face, in ScO₂, Si₂O₃ at 1.6 Å, ScO₂ at 3.1 Å"], "other_endings": [], "bonding": "shortest distance across 1.96 Å (O–Mg, the film's atom first); contacts within 1.17 times their covalent radii and 0.7 Å of both atoms' shortest: O–Mg 6.8 per nm² at 1.96–2.05 Å, Sc–Sn 3.4 per nm² at 2.89–3.19 Å", "structure": {"cell_A": [[4.764, 0.0, 0.0], [-2.382, 12.377, 0.0], [0.0, 0.0, 56.0]], "symbols": "Mg Sn Mg Mg Sn Mg Mg Sn Mg Mg Sn Mg Mg Sn Mg Mg Sn Mg Mg Sn Mg Mg Sn Mg Mg Sn Mg Mg Sn Mg Mg Sn Mg Mg Sn Mg Mg Sn Mg Mg Sn Mg Mg Sn Mg Mg Sn Mg Mg Sn Mg Mg Sn Mg Sc O O Si Si O O O O O Sc Sc O O Si Si O O O O O Sc Sc O O Si Si O O O O O Sc Sc O O Si Si O O O O O Sc Sc O O Si Si O O O O O Sc Sc O O Si Si O O O O O Sc Sc O O Si Si O O O O O Sc Sc O O Si Si O O O O O Sc Sc O O Si Si O O O O O Sc Sc O O Si Si O O O O O Sc", "substrate_atoms": 54, "positions_from_the_learned_potential_A": [[-2.38, 12.38, 6.57], [2.38, 1.37, 7.22], [0.0, 2.75, 8.3], [2.39, 1.37, 10.19], [0.0, 2.75, 11.19], [0.0, 0.0, 12.17], [0.0, 2.75, 14.11], [0.0, 0.0, 15.08], [2.38, 1.38, 16.06], [0.0, 0.0, 18.0], [2.38, 1.38, 18.97], [0.0, 2.75, 19.95], [2.38, 1.38, 21.89], [-0.0, 2.75, 22.86], [2.36, 12.36, 23.96], [0.06, 2.65, 25.92], [2.38, 12.29, 26.96], [2.72, 1.41, 28.43], [2.38, 4.13, 6.57], [-0.0, 5.5, 7.22], [2.38, 6.87, 8.3], [0.0, 5.5, 10.19], [2.38, 6.88, 11.19], [2.38, 4.13, 12.17], [2.38, 6.88, 14.11], [2.38, 4.13, 15.08], [-0.0, 5.5, 16.06], [2.38, 4.13, 18.0], [-0.0, 5.5, 18.97], [2.38, 6.88, 19.95], [-0.0, 5.5, 21.89], [2.38, 6.88, 22.86], [2.38, 4.09, 23.88], [2.52, 6.81, 25.7], [2.45, 4.1, 26.75], [0.09, 5.71, 27.59], [0.0, 8.25, 6.57], [2.38, 9.63, 7.22], [0.0, 11.0, 8.3], [2.39, 9.63, 10.19], [0.0, 11.0, 11.19], [0.0, 8.25, 12.17], [0.0, 11.0, 14.11], [0.0, 8.25, 15.08], [2.38, 9.63, 16.06], [0.0, 8.25, 18.0], [2.38, 9.63, 18.97], [0.0, 11.0, 19.95], [2.38, 9.63, 21.89], [-0.0, 11.0, 22.86], [0.02, 8.28, 23.79], [0.05, 11.11, 25.83], [0.21, 8.31, 26.58], [2.66, 9.29, 27.58], [2.11, 4.46, 49.33], [3.54, 3.08, 49.43], [0.68, 5.85, 49.43], [-0.14, 6.15, 48.08], [-0.4, 2.78, 48.08], [0.33, 1.37, 48.21], [3.29, 5.19, 47.88], [0.94, 3.74, 47.88], [0.78, 6.14, 46.71], [3.45, 2.79, 46.71], [2.11, 4.47, 46.3], [2.71, 1.37, 45.39], [2.85, 5.94, 45.07], [1.37, 3.0, 45.07], [0.43, 3.03, 43.74], [-0.97, 5.9, 43.74], [-0.27, 4.47, 43.74], [3.92, 2.01, 43.74], [0.3, 6.92, 43.74], [1.36, 3.0, 42.39], [2.86, 5.93, 42.39], [2.71, 1.37, 42.11], [2.11, 4.47, 41.12], [3.46, 2.84, 40.84], [0.77, 6.09, 40.84], [-0.16, 6.13, 39.49], [-0.38, 2.8, 39.49], [0.32, 1.37, 39.49], [3.33, 5.11, 39.49], [0.9, 3.82, 39.49], [0.77, 6.09, 38.15], [3.46, 2.84, 38.14], [2.11, 4.47, 37.87], [2.71, 1.37, 36.87], [2.86, 5.93, 36.59], [1.36, 3.0, 36.59], [0.43, 3.03, 35.25], [-0.97, 5.9, 35.25], [-0.27, 4.47, 35.25], [3.92, 2.01, 35.25], [0.3, 6.92, 35.25], [1.34, 2.99, 33.89], [2.85, 5.94, 33.89], [2.71, 1.36, 33.67], [2.06, 4.48, 32.71], [3.42, 2.88, 32.41], [0.77, 6.16, 32.24], [-0.19, 6.15, 30.92], [-0.43, 2.76, 31.08], [0.33, 1.37, 31.14], [3.26, 5.17, 31.06], [0.86, 3.77, 31.07], [0.58, 5.81, 29.51], [3.39, 2.78, 29.74], [2.11, 4.41, 29.6], [0.92, 10.65, 49.33], [2.35, 9.27, 49.43], [-0.51, 12.04, 49.43], [-1.33, 12.34, 48.08], [-1.59, 8.97, 48.08], [-0.86, 7.56, 48.21], [2.1, 11.38, 47.88], [-0.25, 9.93, 47.88], [-0.41, 12.33, 46.71], [2.26, 8.98, 46.71], [0.92, 10.66, 46.3], [1.52, 7.56, 45.39], [1.66, 12.13, 45.07], [0.18, 9.18, 45.07], [-0.76, 9.22, 43.74], [-2.17, 12.09, 43.74], [-1.46, 10.65, 43.74], [2.73, 8.2, 43.74], [1.49, 0.73, 43.74], [0.17, 9.19, 42.39], [1.67, 12.12, 42.39], [1.52, 7.56, 42.11], [0.92, 10.66, 41.12], [2.26, 9.03, 40.84], [-0.42, 12.28, 40.84], [-1.35, 12.32, 39.49], [-1.57, 8.99, 39.49], [-0.87, 7.56, 39.49], [2.14, 11.3, 39.49], [-0.29, 10.01, 39.49], [-0.42, 12.28, 38.15], [2.26, 9.03, 38.14], [0.92, 10.65, 37.87], [1.52, 7.56, 36.87], [1.67, 12.12, 36.59], [0.17, 9.19, 36.59], [-0.76, 9.22, 35.25], [-2.17, 12.09, 35.25], [-1.46, 10.65, 35.25], [2.73, 8.2, 35.25], [1.49, 0.73, 35.25], [0.17, 9.19, 33.88], [1.69, 12.12, 33.89], [1.52, 7.57, 33.62], [0.96, 10.65, 32.66], [2.27, 8.99, 32.24], [-0.39, 12.25, 32.39], [-1.29, 12.35, 31.04], [-1.56, 9.02, 30.89], [-0.85, 7.59, 30.75], [2.17, 11.35, 31.02], [-0.25, 10.02, 30.97], [2.05, 0.01, 29.72], [2.37, 9.27, 29.51], [0.95, 10.79, 29.49]], "relaxed_positions_A": [[-2.38, 12.38, 6.57], [2.38, 1.37, 7.22], [0.0, 2.75, 8.3], [2.39, 1.37, 10.19], [0.0, 2.75, 11.19], [0.0, 0.0, 12.17], [0.0, 2.75, 14.11], [0.0, 0.0, 15.08], [2.38, 1.38, 16.06], [0.0, 0.0, 18.0], [2.38, 1.38, 18.97], [0.0, 2.75, 19.95], [2.38, 1.38, 21.89], [0.0, 2.75, 22.86], [2.36, 12.35, 23.94], [0.04, 2.62, 25.88], [2.4, 12.28, 27.02], [2.67, 1.4, 28.39], [2.38, 4.13, 6.57], [-0.0, 5.5, 7.22], [2.38, 6.87, 8.3], [0.0, 5.5, 10.19], [2.38, 6.88, 11.19], [2.38, 4.13, 12.17], [2.38, 6.88, 14.11], [2.38, 4.13, 15.08], [0.0, 5.5, 16.06], [2.38, 4.13, 18.0], [0.0, 5.5, 18.97], [2.38, 6.88, 19.95], [0.0, 5.5, 21.89], [2.38, 6.88, 22.86], [2.38, 4.11, 23.83], [2.53, 6.86, 25.69], [2.44, 4.1, 26.73], [0.08, 5.69, 27.57], [0.0, 8.25, 6.57], [2.38, 9.63, 7.22], [0.0, 11.0, 8.3], [2.39, 9.63, 10.19], [0.0, 11.0, 11.19], [0.0, 8.25, 12.17], [0.0, 11.0, 14.11], [0.0, 8.25, 15.08], [2.38, 9.63, 16.06], [0.0, 8.25, 18.0], [2.38, 9.63, 18.97], [0.0, 11.0, 19.95], [2.38, 9.63, 21.89], [0.0, 11.0, 22.86], [0.02, 8.29, 23.77], [0.04, 11.09, 25.82], [0.23, 8.3, 26.62], [2.68, 9.32, 27.57], [2.09, 4.46, 49.31], [3.52, 3.08, 49.41], [0.66, 5.84, 49.41], [-0.16, 6.14, 48.06], [-0.42, 2.78, 48.06], [0.31, 1.37, 48.19], [3.27, 5.18, 47.86], [0.92, 3.74, 47.86], [0.76, 6.14, 46.69], [3.43, 2.79, 46.69], [2.09, 4.46, 46.28], [2.69, 1.37, 45.37], [2.83, 5.93, 45.05], [1.35, 2.99, 45.05], [0.41, 3.03, 43.72], [-1.0, 5.89, 43.72], [-0.29, 4.46, 43.72], [3.9, 2.01, 43.72], [0.28, 6.91, 43.72], [1.34, 2.99, 42.37], [2.84, 5.93, 42.37], [2.69, 1.37, 42.09], [2.09, 4.46, 41.1], [3.43, 2.84, 40.82], [0.75, 6.09, 40.82], [-0.18, 6.12, 39.47], [-0.4, 2.8, 39.47], [0.3, 1.37, 39.47], [3.31, 5.1, 39.47], [0.88, 3.82, 39.47], [0.75, 6.09, 38.12], [3.44, 2.84, 38.12], [2.09, 4.46, 37.85], [2.69, 1.37, 36.85], [2.84, 5.93, 36.57], [1.34, 3.0, 36.57], [0.41, 3.03, 35.23], [-1.0, 5.89, 35.23], [-0.29, 4.46, 35.23], [3.9, 2.01, 35.23], [0.28, 6.91, 35.23], [1.33, 2.99, 33.89], [2.82, 5.94, 33.89], [2.69, 1.35, 33.62], [2.04, 4.48, 32.67], [3.4, 2.9, 32.42], [0.75, 6.16, 32.22], [-0.21, 6.15, 30.89], [-0.44, 2.74, 31.09], [0.3, 1.35, 31.26], [3.25, 5.16, 31.04], [0.85, 3.75, 31.06], [0.57, 5.79, 29.49], [3.38, 2.75, 29.76], [2.1, 4.39, 29.58], [0.9, 10.65, 49.31], [2.33, 9.27, 49.41], [-0.53, 12.03, 49.41], [-1.35, 12.33, 48.06], [-1.61, 8.97, 48.06], [-0.89, 7.56, 48.19], [2.08, 11.37, 47.86], [-0.28, 9.93, 47.86], [-0.43, 12.32, 46.69], [2.24, 8.98, 46.69], [0.9, 10.65, 46.28], [1.5, 7.56, 45.37], [1.64, 12.12, 45.05], [0.16, 9.18, 45.05], [-0.78, 9.22, 43.72], [-2.19, 12.08, 43.72], [-1.48, 10.65, 43.72], [2.71, 8.2, 43.72], [1.47, 0.73, 43.72], [0.15, 9.18, 42.37], [1.65, 12.12, 42.37], [1.5, 7.56, 42.09], [0.9, 10.65, 41.1], [2.24, 9.02, 40.82], [-0.44, 12.28, 40.82], [-1.37, 12.31, 39.47], [-1.59, 8.99, 39.47], [-0.89, 7.56, 39.47], [2.12, 11.29, 39.47], [-0.31, 10.01, 39.47], [-0.44, 12.28, 38.12], [2.24, 9.02, 38.12], [0.9, 10.65, 37.85], [1.5, 7.56, 36.85], [1.65, 12.12, 36.57], [0.15, 9.18, 36.57], [-0.78, 9.22, 35.23], [-2.19, 12.08, 35.23], [-1.48, 10.65, 35.23], [2.71, 8.2, 35.23], [1.47, 0.73, 35.23], [0.17, 9.18, 33.88], [1.66, 12.11, 33.88], [1.5, 7.57, 33.57], [0.94, 10.64, 32.6], [2.27, 8.98, 32.22], [-0.42, 12.21, 32.41], [-1.32, 12.34, 31.05], [-1.57, 9.02, 30.86], [-0.87, 7.58, 30.72], [2.14, 11.34, 31.0], [-0.27, 10.02, 30.96], [2.04, 0.04, 29.75], [2.33, 9.28, 29.5], [0.91, 10.8, 29.42]], "largest_force_eV_per_A": 0.048}, "notes_on_the_results": {"warnings": ["r²SCAN all but closes Mg₂Sn's gap, so its edges are less sure."]}, "run_times": ["structure search with the learned potential PET-MAD and D3 (164 atoms): 452 s on 16 vCPUs (AMD EPYC).", "r²SCAN+rVV10 potentials and edges of a bulk crystal in our DFT code, 2 runs (3 to 11 atoms): 4 to 5 s each on 16 vCPUs (AMD EPYC).", "HSE06 band edges of a bulk crystal in our DFT code, 2 runs (3 to 11 atoms): 6 to 7 s each on 16 vCPUs (AMD EPYC).", "r²SCAN+rVV10 relaxation of a slab in our DFT code, 3 runs (54 to 164 atoms): 32 to 1,143 s each on 16 vCPUs (AMD EPYC, Intel Xeon).", "r²SCAN+rVV10 single point of a slab in our DFT code, 3 runs (54 to 164 atoms): 39 to 187 s each on 16 vCPUs (AMD EPYC, Intel Xeon)."]}